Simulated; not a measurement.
{"subject": "Segregation of V to the (11-22)[1-100] symmetric tilt boundary of Ru (hcp)", "series": ["Guests at the (11-22)[1-100] symmetric tilt boundary of Ru (hcp), in which the guest changes", "V at the grain boundaries of Ru (hcp), in which the boundary changes", "V at the (11-22)[1-100] symmetric tilt boundary of hcp metals, in which the host changes"], "method": "Plane-wave PAW r²SCAN, at a cutoff of 450 eV, with no spin–orbit coupling, zero-point energy or entropy. The periodic cell has 176 sites and one guest for every 0.95 nm² of the boundary, 10.1 Å from its images. Its size is fixed, and its second boundary, whose atoms are held, is 12.7 Å away. The learned potential PET-MAD proposed forms at the boundary from 19 starts. r²SCAN relaxed 4 of those forms, mostly the likeliest to be lowest. The perfect crystal, in a cell of 96 sites, was searched likewise. The starts had the guest both on sites and in holes, and an atom that it replaces goes to the perfect crystal. A guest beside a vacancy wasn't tried, and a large one may lie lower there. Relaxations ran to 0.015 eV/Å, looser than the program's default, on 4 k-points with a Gaussian smearing of 0.25 eV. Each energy is a single point on 25 k-points, at a smearing of 0.15 eV, with a search for lower electronic states, extrapolated to no smearing. In those the program solves a few k-points and interpolates to the rest, which isn't its default, and the search's trials take a coarser mesh. The other cells' meshes are about as dense. The other methods are such single points on r²SCAN's lowest structures, scaled to their own volume of Ru: PBEsol (360 eV, lengths × 0.9954) and RPBE (360 eV, lengths × 1.0116). Neighbours are an element's atoms up to 1.25 times as far as its nearest. A segregation energy is a form's energy less that of the guest's lowest form in the perfect crystal, so a negative one means that the boundary binds it. Whether the guest would dissolve or precipitate isn't tested.", "known_errors": "In our tests on 14 cases in metals, twice the area moved the lowest segregation energy by 0.04 eV on average (6% of the mean size, and at most 0.20 eV), and the change in the work of separation by 0.05 eV on average (5% of the mean size, and at most 0.39 eV). Harder searches on other potentials found a form over 0.05 eV lower, in the bulk or at the boundary, in none of 40 random cases, and on the faces in 1 of 40.", "lab_check": "This sort missed its lab check, of segregation energies in metals. Differences between guests' enthalpies in one metal were off by 0.43 eV, or 139% of their measured size. The median of three of our higher-energy boundaries stood for a polycrystal. Ours is the lowest site's energy at 0 K, while a measurement is made hot, and averages over many sites.", "clean_boundary": {"method": "r²SCAN", "crystal": "hcp", "disorientation_deg": 64.8, "energy_J_m2": 0.768, "excess_volume_A": 0.13, "work_of_separation_J_m2": 6.07, "roomiest_hole_radius_A": 2.03, "roomiest_hole_radius_in_the_bulk_A": 1.89, "repeat_in_coincidence_cells": 1, "found_by": "A search of 2,347 trials on interatomic potentials, ranked by the learned PET-MAD, varied the grains' slide, the boundary's number of atoms and its repeat, at the crystal's composition. r²SCAN relaxed the lowest candidates, and this is the lowest of those that ended soundly, or the simplest that ties with it."}, "in_the_perfect_crystal": [{"form": "in place of Ru", "r²SCAN": {"site_without_the_guest": {"neighbours": "12 Ru at a mean 2.67 Å", "Voronoi_volume_A3": 13.5}, "guest_to_neighbours_A": {"Ru": [2.63, 2.63, 2.63, 2.63, 2.63, 2.63, 2.7, 2.7, 2.7, 2.7, 2.7, 2.71]}, "guest_Voronoi_volume_A3": 13.4, "largest_move_of_the_host_A": 0.01, "guest_Bader_charge_e": 1.17}}], "at_the_boundary": [{"form": "in place of Ru, 1.2 Å from the plane", "such_places_per_nm2": 16.92, "r²SCAN": {"site_without_the_guest": {"neighbours": "11 Ru at a mean 2.66 Å", "Voronoi_volume_A3": 13.8}, "guest_to_neighbours_A": {"Ru": [2.44, 2.61, 2.62, 2.62, 2.66, 2.67, 2.67, 2.68, 2.69, 2.71, 2.78]}, "guest_Voronoi_volume_A3": 13.7, "largest_move_of_the_host_A": 0.04, "guest_Bader_charge_e": 1.15, "segregation_energy_eV": -0.11}}, {"form": "in place of Ru, on the plane (the roomiest site)", "such_places_per_nm2": 8.46, "r²SCAN": {"site_without_the_guest": {"neighbours": "12 Ru at a mean 2.71 Å", "Voronoi_volume_A3": 14.2}, "guest_to_neighbours_A": {"Ru": [2.62, 2.67, 2.67, 2.67, 2.67, 2.69, 2.72, 2.72, 2.73, 2.73, 2.77, 2.77]}, "guest_Voronoi_volume_A3": 14.2, "largest_move_of_the_host_A": 0.03, "guest_Bader_charge_e": 1.17, "segregation_energy_eV": -0.09}}, {"form": "in place of Ru, 3.5 Å from the plane (the tightest site)", "such_places_per_nm2": 16.92, "r²SCAN": {"site_without_the_guest": {"neighbours": "12 Ru at a mean 2.67 Å", "Voronoi_volume_A3": 13.4}, "guest_to_neighbours_A": {"Ru": [2.61, 2.62, 2.62, 2.63, 2.64, 2.65, 2.67, 2.68, 2.69, 2.7, 2.71, 2.73]}, "guest_Voronoi_volume_A3": 13.3, "largest_move_of_the_host_A": 0.02, "guest_Bader_charge_e": 1.17, "segregation_energy_eV": -0.07}}, {"form": "in place of Ru, 2.3 Å from the plane", "such_places_per_nm2": 16.92, "r²SCAN": {"site_without_the_guest": {"neighbours": "12 Ru at a mean 2.68 Å", "Voronoi_volume_A3": 13.6}, "guest_to_neighbours_A": {"Ru": [2.59, 2.63, 2.64, 2.65, 2.65, 2.67, 2.68, 2.69, 2.7, 2.71, 2.73, 2.74]}, "guest_Voronoi_volume_A3": 13.5, "largest_move_of_the_host_A": 0.02, "guest_Bader_charge_e": 1.16, "segregation_energy_eV": -0.07}}], "lowest_form": {"segregation_energy_eV": {"r²SCAN": -0.11, "PBEsol": -0.11, "RPBE": -0.09}, "agreement": "The methods agree on the sign. In r²SCAN, PBEsol and RPBE the boundary binds the guest. They span 0.02 eV, or 18% of the largest."}, "cohesion": {"method": "The cell is parted at the weakest cut that was found for the clean boundary (others may be as weak) by 13 Å of vacuum, with a dipole correction, and relaxed. The change in the work of separation is the guest's energy on the faces less that in its lowest form at the boundary (Rice and Wang's measure), so a positive one strengthens it and a negative one embrittles it. This is ideal brittle parting, with no plasticity, and it matters only as far as the guest gathers there. r²SCAN relaxed 3 of the potential's forms on the faces.", "lab_check": "This sort passed its lab check, of the sign of a guest's effect on cohesion in metals. Most of those measurements are loose, and the size of the change is unchecked.", "doubts": ["Some of these results are doubtful; see the notes after them."], "with_the_guest_in_its_lowest_form_on_or_just_under_either_face": {"form": "in place of Ru, 2.1 Å beneath the outermost plane of a face", "r²SCAN": {"site_without_the_guest": {"neighbours": "12 Ru at a mean 2.66 Å", "Voronoi_volume_A3": 13.2}, "guest_to_neighbours_A": {"Ru": [2.43, 2.54, 2.63, 2.64, 2.65, 2.66, 2.67, 2.67, 2.68, 2.71, 2.72, 2.73]}, "guest_Voronoi_volume_A3": 13.0, "largest_move_of_the_host_A": 0.06, "guest_Bader_charge_e": 1.2, "change_in_work_function_eV": 0.0, "segregation_energy_eV": -0.44}, "change_in_work_of_separation_eV_per_guest": {"r²SCAN": -0.33, "PBEsol": -0.32, "RPBE": -0.31}, "at_this_coverage": {"r²SCAN": {"J_m2": -0.06, "percent_of_the_clean_work": -0.9}}, "agreement": "The methods agree on the sign. In r²SCAN, PBEsol and RPBE it lowers the work of separation of the boundary. They span 0.02 eV, or 6% of the largest."}, "with_the_guest_left_where_that_cut_finds_it": "That cut misses the guest, which stays 1.0 Å under a face.", "notes_on_the_results": {"doubts": ["In r²SCAN, on the faces, the cell without the guest is magnetic, which may be an artefact."]}}, "structure": {"about": "The lowest form at the boundary, relaxed in r²SCAN, in Å, from the guest outwards. The boundary is normal to z.", "cell": [[9.367, 5.048, 0.0], [0.0, 10.095, 0.0], [0.0, 0.0, 25.381]], "atoms": "V 0.00 0.00 0.00; Ru 0.03 0.02 2.44; Ru -0.78 -2.49 -0.03; Ru 1.54 1.82 -1.09; Ru -0.77 1.09 -2.26; Ru 1.56 -1.78 1.22; Ru -0.80 2.54 -0.03; Ru -2.33 -0.70 -1.10; Ru 2.35 -0.70 -1.10; Ru 0.02 -1.42 -2.29; Ru -2.30 0.74 1.22; Ru 2.38 0.75 1.24; Ru -0.78 -2.50 2.46; Ru -0.79 2.54 2.47; Ru 1.55 -3.22 -1.09; Ru 1.56 0.38 -3.39; Ru -3.13 1.82 -1.09; Ru -3.13 -1.78 1.22; Ru 1.54 3.27 1.22; Ru 0.01 3.62 -2.27; Ru 1.56 1.83 3.54; Ru -2.31 -0.70 3.54; Ru 2.37 -0.69 3.54; Ru -0.78 -3.94 -2.28; Ru -3.14 -3.22 -1.10; Ru -3.12 0.38 -3.40; Ru 3.89 -2.51 -0.02; Ru -0.78 -0.35 -4.56; Ru -2.34 -2.14 -3.40; Ru 2.35 -2.14 -3.39; Ru 3.90 1.10 -2.27; Ru 3.90 2.54 -0.02; Ru -4.66 0.02 -0.02; Ru -3.13 3.27 1.22; Ru -0.78 1.11 4.72; Ru 0.02 -1.42 4.73; Ru 0.02 -5.03 -0.02; Ru 1.55 -3.22 3.55; Ru -2.32 -4.30 1.23; Ru -2.34 2.91 -3.40; Ru 0.01 2.17 -4.56; Ru 2.35 2.91 -3.40; Ru -3.13 1.83 3.55; Ru 2.37 4.36 -1.10; Ru 3.90 -2.51 2.47; Ru 3.91 2.54 2.47; Ru -4.66 0.01 2.47; Ru 0.00 -2.88 -4.56; Ru -4.68 -1.42 -2.28; Ru 0.02 -5.03 2.48; Ru -3.13 -3.22 3.55; Ru 0.01 3.63 4.73; Ru 1.56 -1.06 -5.68; Ru 3.91 -0.35 -4.56; Ru 1.57 0.39 5.84; Ru 2.37 4.35 3.55; Ru -0.78 -3.94 4.73; Ru 3.91 1.11 4.73; Ru -2.31 -5.74 -1.10; Ru -2.33 1.46 -5.68; Ru 2.35 1.46 -5.68; Ru 2.37 5.79 1.23; Ru -3.12 -4.67 -3.39; Ru -3.12 -1.06 -5.68; Ru 1.57 5.43 -3.40; Ru -3.11 0.39 5.85; Ru -2.33 -2.14 5.85; Ru 2.35 -2.14 5.85; Ru -4.67 -1.42 4.73; Ru -4.67 -5.03 -0.02; Ru 0.01 0.72 -6.84; Ru -4.68 2.17 -4.56; Ru -2.33 2.91 5.85; Ru 2.35 2.91 5.85; Ru -0.77 -0.35 7.01; Ru 1.56 3.98 -5.67; Ru -0.78 -5.40 -4.55; Ru -2.34 -3.59 -5.68; Ru -0.77 -1.80 -6.84; Ru 2.35 -3.59 -5.68; Ru -2.31 -5.74 3.55; Ru -4.68 -2.88 -4.56; Ru -4.65 -5.03 2.48; Ru 0.01 2.17 7.01; Ru 0.01 -2.87 7.00; Ru -0.77 3.25 -6.84; Ru 3.91 4.70 -4.56; Ru 3.91 6.15 -2.28; Ru 3.91 -0.35 7.01; Ru 3.91 -1.80 -6.84; Ru 0.01 -4.32 -6.84; Ru -3.11 -4.66 5.85; Ru 1.57 5.43 5.85; Ru -2.33 0.00 -7.96; Ru -4.67 -6.47 -2.28; Ru 2.35 0.00 -7.96; Ru -4.68 0.72 -6.84; Ru 1.57 -1.06 8.13; Ru 1.56 -2.52 -7.96; Ru 1.56 2.53 -7.96; Ru 3.91 3.25 -6.84; Ru -2.33 1.46 8.13; Ru 2.35 1.46 8.13; Ru 3.91 6.15 4.73; Ru -4.67 2.17 7.01; Ru -3.11 -1.06 8.13; Ru -0.77 -5.40 7.01; Ru -4.67 -2.88 7.01; Ru -3.12 -6.11 -5.68; Ru -3.12 -2.52 -7.96; Ru -3.12 2.53 -7.96; Ru 0.02 -0.72 -9.14; Ru -2.33 -3.59 8.13; Ru 1.57 3.99 8.13; Ru 2.35 -3.59 8.13; Ru -4.67 -6.47 4.73; Ru 3.91 4.70 7.01; Ru 0.01 0.72 9.29; Ru -4.68 -4.33 -6.84; Ru -0.79 1.80 -9.14; Ru -0.77 -1.80 9.29; Ru -2.33 -5.05 -7.96; Ru 2.35 5.05 -7.96; Ru -0.79 -3.25 -9.14; Ru -0.77 3.25 9.29; Ru 3.89 1.80 -9.14; Ru 0.02 4.33 -9.14; Ru 3.91 -1.80 9.29; Ru 0.01 -4.32 9.29; Ru -4.66 -0.72 -9.14; Ru 1.55 1.09 -10.22; Ru -4.68 0.72 9.29; Ru -2.32 -1.43 -10.22; Ru 2.36 -1.43 -10.22; Ru 3.91 3.25 9.29; Ru -3.11 -6.11 8.13; Ru -2.33 0.00 10.41; Ru 2.35 0.00 10.41; Ru -3.13 1.09 -10.22; Ru 1.56 -2.52 10.41; Ru 1.56 2.53 10.41; Ru 1.55 -3.95 -10.22; Ru -2.32 3.62 -10.22; Ru 2.36 3.62 -10.22; Ru -3.12 -2.52 10.41; Ru -3.12 2.53 10.41; Ru -4.68 -4.32 9.29; Ru -3.13 -3.95 -10.22; Ru -0.79 0.36 -11.47; Ru 0.02 -0.72 11.59; Ru 0.02 -2.16 -11.47; Ru -0.79 1.80 11.59; Ru -4.66 -5.77 -9.14; Ru -2.33 -5.04 10.41; Ru 2.35 5.05 10.41; Ru 0.02 2.89 -11.47; Ru -0.79 -3.24 11.59; Ru 3.89 6.85 -9.14; Ru 3.89 0.36 -11.47; Ru 3.89 1.80 11.59; Ru 0.02 4.33 11.59; Ru -0.79 -4.69 -11.47; Ru -4.66 -0.72 11.59; Ru -4.66 -2.16 -11.47; Ru 1.55 1.09 12.67; Ru -2.32 -1.43 12.67; Ru 2.36 -1.43 12.67; Ru -3.13 1.09 12.67; Ru 3.89 5.41 -11.47; Ru 1.55 -3.95 12.67; Ru -2.32 3.62 12.67; Ru 2.36 3.62 12.67; Ru -3.13 -3.95 12.67; Ru -4.66 -5.77 11.59; Ru 3.89 6.85 11.59; Ru -4.66 -7.21 -11.47"}, "run_times": ["relaxations with the learned potential PET-MAD, which propose the guest's sites, 3 runs (96 to 176 atoms): 104 to 150 s each on 16 vCPUs (AMD EPYC, Intel Xeon).", "r²SCAN relaxation, 4 runs (96 to 176 atoms): 79 to 1,116 s each on 8 vCPUs (AMD EPYC, Intel Xeon).", "r²SCAN relaxation, in which at least one calculation stopped for want of memory: 3,415 s on 8 vCPUs (Intel Xeon).", "r²SCAN relaxation, 6 runs (97 to 176 atoms): 141 to 1,086 s each on 16 vCPUs (AMD EPYC, AMD EPYC 9755, Intel Xeon).", "r²SCAN single point, with a search for lower electronic states, in the DFT code (96 atoms): 659 s on 8 vCPUs (AMD EPYC).", "r²SCAN single point, with a search for lower electronic states, in the DFT code (96 atoms): 521 s on 16 vCPUs (Intel Xeon).", "PBEsol stresses of the perfect crystal, for its lattice, in the DFT code (2 atoms): 13 s on 16 vCPUs (AMD EPYC).", "PBEsol single point, with a search for lower electronic states, in the DFT code, 2 runs (96 atoms): 295 to 403 s each on 8 vCPUs (AMD EPYC).", "RPBE stresses of the perfect crystal, for its lattice, in the DFT code (2 atoms): 13 s on 16 vCPUs (AMD EPYC).", "RPBE single point, with a search for lower electronic states, in the DFT code, 2 runs (96 atoms): 255 to 363 s each on 8 vCPUs (AMD EPYC).", "r²SCAN single point, with a search for lower electronic states, in the DFT code, 2 runs (176 atoms): 58 to 324 s each on one H200.", "r²SCAN single point, with a search for lower electronic states, in the DFT code, 6 runs (176 atoms): 37 to 146 s each on one H100.", "PBEsol single point, with a search for lower electronic states, in the DFT code, 3 runs (176 atoms): 27 to 45 s each on one H100.", "PBEsol single point, with a search for lower electronic states, in the DFT code, 2 runs (176 atoms): 25 to 26 s each on one H200.", "RPBE single point, with a search for lower electronic states, in the DFT code, 3 runs (176 atoms): 28 to 41 s each on one H100.", "RPBE single point, with a search for lower electronic states, in the DFT code, 2 runs (176 atoms): 29 to 32 s each on one H200.", "r²SCAN relaxation, in which at least one calculation stopped for want of memory: 288 s on 16 vCPUs (AMD EPYC).", "r²SCAN relaxation (176 atoms): 170 s on one H200.", "r²SCAN relaxation, 4 runs (176 atoms): 164 to 228 s each on one H100."]}